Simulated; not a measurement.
{"series": "The size of Os on a site of Si in crystals with a gap, at the charge +1", "what_changes": "the host", "about": "These values are gathered from the members' own records, and the series may have further members that aren't given here. A pair of members is compared in the methods that have both. The methods disagree on it if two put it in opposite orders, each by more than any stated margin, and it's otherwise too close to tell if one is within that margin. Signs are counted likewise. A percentage is null where the mean size is within the margin. Agreement between methods doesn't show that they're right.", "quantities": [{"quantity": "the relaxation volume with the Fermi level tied to the conduction band's edge, in Å³", "methods_and_checks": ["Plane-wave PAW DFT, from supercells' stresses, with each method on its own lattice. Against measurements, and as a share of their mean size, HSE06 missed the volumes of 12 dopants in Si, Ge, GaAs and diamond by 20% on average, the pressure shifts of 16 levels in Si, Ge, GaAs and InP by 19%, and the traceless dipoles of 6 defects in Si and diamond by 26%, with every clear sign right. Most of those levels' shifts are largely the band's own. No other host was checked, and so no oxide or nitride."], "members": [{"member": "4H-SiC", "HSE06": 5.9, "DD-r²SCAN": 6.1, "r²SCAN": 6.2}, {"member": "α-quartz", "note": "This volume may depend on the supercell."}, {"member": "β-Si3N4", "HSE06": 8.8, "DD-r²SCAN": 8.9, "r²SCAN": 9.4}]}]}